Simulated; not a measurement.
{"series": "Li at the grain boundaries of Mo (bcc)", "what_changes": "the boundary", "about": "These values are gathered from the members' own records, and the series may have further members that aren't given here. A pair of members is compared in the methods that have both. The methods disagree on it if two put it in opposite orders, each by more than any stated margin, and it's otherwise too close to tell if one is within that margin. Signs are counted likewise. A percentage is null where the mean size is within the margin. Agreement between methods doesn't show that they're right.", "quantities": [{"quantity": "segregation energy, in eV: the guest's lowest form at the boundary less its lowest in the bulk, so negative where it's bound", "methods_and_checks": ["r²SCAN relaxations, from a learned potential's search, with the other methods as single points on those structures, scaled to their own lattices. They're at 0 K, with one guest in a small periodic cell. In our tests on 14 cases in metals, twice the area moved the lowest segregation energy by 0.04 eV on average (6% of the mean size, and at most 0.20 eV), and the change in the work of separation by 0.05 eV on average (5% of the mean size, and at most 0.39 eV). Harder searches on other potentials found a form over 0.05 eV lower, in the bulk or at the boundary, in none of 40 random cases, and on the faces in 1 of 40. This sort missed its lab check, of segregation energies in metals. Differences between guests' enthalpies in one metal were off by 0.43 eV, or 139% of their measured size. The median of three of our higher-energy boundaries stood for a polycrystal. Ours is the lowest site's energy at 0 K, while a measurement is made hot, and averages over many sites."], "members": [{"member": "Σ5 (310)[001] symmetric tilt boundary", "r²SCAN": -0.36, "PBEsol": -0.26, "RPBE": -0.26}, {"member": "Σ3 (111)[1-10] symmetric tilt boundary", "note": "Some forms at the boundary were set aside, since their host stayed below the clean cell's energy without the guest. So that cell isn't its own lowest form.", "r²SCAN": -0.58, "PBEsol": -0.43, "RPBE": -0.36}, {"member": "Σ9 (114)[1-10] symmetric tilt boundary", "r²SCAN": -0.72, "PBEsol": -0.56, "RPBE": -0.61}, {"member": "Σ5 (210)[001] symmetric tilt boundary", "r²SCAN": -0.56, "PBEsol": -0.44, "RPBE": -0.43}], "agreement": {"margin": 0.05, "all methods": {"on_each_member's_sign": {"agree": 4, "disagree": 0}, "on_each_pair's_order": {"agree": 5, "disagree": 0, "too_close_to_tell": 1}}, "PBEsol against r²SCAN": {"on_each_member's_sign": {"agree": 4, "disagree": 0}, "on_each_pair's_order": {"agree": 5, "disagree": 0, "too_close_to_tell": 1}, "mean_difference": 0.132, "mean_absolute_difference_as_percent_of_the_mean_size": 23.9, "mean_absolute_difference_in_changes_between_members_as_percent_of_their_mean_size": 19.1}, "RPBE against r²SCAN": {"on_each_member's_sign": {"agree": 4, "disagree": 0}, "on_each_pair's_order": {"agree": 5, "disagree": 0, "too_close_to_tell": 1}, "mean_difference": 0.14, "mean_absolute_difference_as_percent_of_the_mean_size": 25.2, "mean_absolute_difference_in_changes_between_members_as_percent_of_their_mean_size": 34.5}}}, {"quantity": "change in the ideal work of separation, in eV for each guest, when the boundary is parted into two free faces, with the guest in its lowest form on or just under either face", "methods_and_checks": ["r²SCAN relaxations, from a learned potential's search, with the other methods as single points on those structures, scaled to their own lattices. They're at 0 K, with one guest in a small periodic cell. In our tests on 14 cases in metals, twice the area moved the lowest segregation energy by 0.04 eV on average (6% of the mean size, and at most 0.20 eV), and the change in the work of separation by 0.05 eV on average (5% of the mean size, and at most 0.39 eV). Harder searches on other potentials found a form over 0.05 eV lower, in the bulk or at the boundary, in none of 40 random cases, and on the faces in 1 of 40. This sort passed its lab check, of the sign of a guest's effect on cohesion in metals. Most of those measurements are loose, and the size of the change is unchecked."], "members": [{"member": "Σ5 (310)[001] symmetric tilt boundary", "r²SCAN": -1.91, "PBEsol": -1.94, "RPBE": -1.72}, {"member": "Σ3 (111)[1-10] symmetric tilt boundary", "note": "Some forms at the boundary were set aside, since their host stayed below the clean cell's energy without the guest. So that cell isn't its own lowest form.", "r²SCAN": -1.56, "PBEsol": -1.62, "RPBE": -1.46}, {"member": "Σ9 (114)[1-10] symmetric tilt boundary", "r²SCAN": -1.54, "PBEsol": -1.63, "RPBE": -1.33}, {"member": "Σ5 (210)[001] symmetric tilt boundary", "r²SCAN": -1.94, "PBEsol": -2.0, "RPBE": -1.77}], "agreement": {"margin": 0.05, "all methods": {"on_each_member's_sign": {"agree": 4, "disagree": 0}, "on_each_pair's_order": {"agree": 4, "disagree": 0, "too_close_to_tell": 2}}, "PBEsol against r²SCAN": {"on_each_member's_sign": {"agree": 4, "disagree": 0}, "on_each_pair's_order": {"agree": 4, "disagree": 0, "too_close_to_tell": 2}, "mean_difference": -0.06, "mean_absolute_difference_as_percent_of_the_mean_size": 3.5, "mean_absolute_difference_in_changes_between_members_as_percent_of_their_mean_size": 11.6}, "RPBE against r²SCAN": {"on_each_member's_sign": {"agree": 4, "disagree": 0}, "on_each_pair's_order": {"agree": 4, "disagree": 0, "too_close_to_tell": 2}, "mean_difference": 0.167, "mean_absolute_difference_as_percent_of_the_mean_size": 9.6, "mean_absolute_difference_in_changes_between_members_as_percent_of_their_mean_size": 22.6}}}]}